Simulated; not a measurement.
{"formula": "FrAuUTe3", "space_group": "Cmcm", "property": "effective masses", "method": {"name": "r²SCAN+rVV10 without spin–orbit coupling or phonons, as the bare bands' conductivity masses, averaged over each edge's carriers at 300 K", "program": "The DFT code and BoltzTraP2 26.3.1"}, "notes": ["A carrier's mass is the harmonic mean over directions.", "The distance to the next band is the least at one k-point, among the states within 0.1 eV of the edge.", "The moments are held in their order, which a real crystal may have lost at 300 K. Another order, even of nearly the same energy, can halve or double a heavy mass.", "Values are capped at 50 mₑ. A heavier mass is only rough, and the interpolation's noise can make it far too light.", "In reality an actinide's 5f bands are much changed by spin–orbit coupling and by correlation, which are left out, so the figures for any edge that is made of them are only a rough guide.", "The remaining notes are on the crystal's structure and ground state.", "Nearly all the compounds of Fr from which the hull is built are copies of like elements' compounds, so a missing competing phase is likelier than usual.", "A partly filled 5f shell has several states in r²SCAN, and a calculation can end in one that is up to 0.1 eV per atom above the lowest, with another gap and another ranking of the magnetic orders.", "The ground state's moments on uranium are the spins alone, without the orbital moments that spin–orbit coupling brings. The real moments on uranium, and their order, may be quite different, or they may vanish.", "Spin–orbit coupling, which is left out, splits the 5f bands of uranium, and may change the band gap markedly.", "With moments on an open 5f shell, the gap in r²SCAN+rVV10 was typically one to two thirds of HSE06's in our tests, both without spin–orbit coupling, which may narrow them.", "r²SCAN+rVV10 can choose the wrong magnetic order, or give one to a crystal that really has none."], "caution": "Some of these results are doubtful; see the notes after them.", "values": {"electron_mass_mₑ": 2.3, "electron_masses_by_direction_mₑ": {"along c": 1.4, "along a": 1.9, "along b": "over 50"}, "electron_density_of_states_mass_mₑ": 3.2, "effective_density_of_conduction_states_at_300_K_per_cm3": 1.4e+20, "distance_to_the_next_conduction_band_of_its_spin_eV": 0.14, "hole_mass_mₑ": 4.9, "hole_masses_by_direction_mₑ": {"along c": 2.8, "along a": 4.1, "along b": "over 50"}, "hole_density_of_states_mass_mₑ": 6.9, "effective_density_of_valence_states_at_300_K_per_cm3": 4.6e+20, "distance_to_the_next_valence_band_of_its_spin_eV": 0.0}, "structure": {"cell": {"a": 4.396, "b": 17.165, "c": 11.442}, "sites": [["Fr", "4c", 0, 0.2517, 0.25], ["Au", "4c", 0, 0.5384, 0.25], ["U", "4a", 0, 0, 0], ["Te", "4c", 0, 0.9378, 0.25], ["Te", "8f", 0, 0.3766, 0.5478]], "relaxed_in": "r²SCAN+rVV10", "starting_structure": "a guess, made by putting other elements into another crystal's structure, with its cell estimated from like compounds, by learned potentials and a fit to DFT's volumes"}, "ground_state": {"method": "r²SCAN+rVV10", "program": "dft", "energy_above_hull_meV_per_atom": 0, "magnetic_order": "antiferromagnetic"}, "notes_on_the_results": {"notes": ["Electrons: 1.37 mₑ along c, 1.85 along a and 53 along b, with a harmonic mean of 2.32. Their density-of-states mass, with all bands and valleys, is 3.15 mₑ. At the edge's own wavevector, the next band of its spin lies 0.27 eV higher. Among the states within 0.1 eV of the edge, that vertical distance falls to about 0.14 eV.", "Holes: 2.79 mₑ along c, 4.11 along a and 61 along b, with a harmonic mean of 4.85. Their density-of-states mass, with all bands and valleys, is 6.93 mₑ. At the edge's own wavevector, the next band of its spin lies 0.05 eV lower. Among the states within 0.1 eV of the edge, that vertical distance falls to zero.", "The gap of these bands, 0.60 eV, is well under HSE06's, 1.31, so their edges may be other states than the real ones, or have other shapes.", "The magnetic cell is twice as large as the crystal's primitive cell. That folds the bands, so the next band can be the same one, brought from another wavevector."], "on_the_method": {"known_error": "We have no test on magnets or on bands as narrow as its holes', whose masses depend strongly on the functional, and whose real carriers often hop as small polarons."}}, "run_times": {"this_property": ["r²SCAN+rVV10 single point with band energies, 7 runs (24 atoms, 48 k-points, spin-polarised): from 24 min (bands at 1 k-point) to 51 min (bands at 320 k-points) on 16 vCPUs (Intel Xeon), summing to 4.2 h.", "BoltzTraP2, band interpolation and Boltzmann transport (24 atoms, 22 bands, 604 irreducible k-points): 11 s on 4 vCPUs (AMD EPYC).", "Together these used 67 vCPU-hours."]}}